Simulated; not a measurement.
{"reaction": "Ni(dmap)2 + SiH4 → Ni(SiH3)(dmap) + Hdmap", "what": "Silylation in the gas: the SiH3 of SiH4 takes the place of dmap on Ni, and that leaves with its H.", "abbreviations": {"Hdmap": "1-dimethylamino-2-propanol, C5H13NO", "dmap": "1-dimethylamino-2-propoxide, C5H12NO"}, "about": "One reaction of two uncharged molecules in the gas. The first is a precursor for atomic layer or chemical vapour deposition, a fragment of one or the product of its earlier exchanges, and the other a co-reactant, etchant, by-product or radical that it may meet. Such reactions run where doses overlap, and are only analogues of those on a surface. The reaction was listed by rule, so the same pair may react faster in another way, and its molecules may never have been made. Each is taken as a monomer, though some, such as BH3 and many of Al's, dimerise. Formulas show which atoms are joined, and no multiple bonds.", "method": {"program": "PySCF 2.15.1, in Gaussian basis sets with density fitting. Elements beyond Kr have scalar-relativistic core potentials, and lighter ones no relativity.", "search": "The learned potential OrbMol-v2 searched each molecule's shapes, conformers and spins. It sought the path from random guesses with the bonds half made, and by drawing the free molecules together, and followed each saddle down on both sides. Isomers of one complex are taken to interconvert freely.", "structures": "The lowest few forms of each molecule and the lowest path's saddles were relaxed in ωB97X-D3(BJ), in def2-TZVP with def2-SVP on C and H. So were that path's intermediates, and the reactants' complex and the deepest one where the potential binds them by over 34 kJ/mol, in one whole spin. That functional also gave the harmonic vibrations (by finite differences), the dipoles, the Mayer bond orders and the Hirshfeld charges, whose free atoms are spherical, spin-restricted Hartree–Fock ones. A structure that is marked as repeated is ωB97X-V's instead, as are its vibrations.", "energies": "Single points on those structures in def2-TZVPD, with no counterpoise correction. ωB97M-V is the main method, and each molecule has the spin that is lowest in it. Open shells are unrestricted, and so is a singlet saddle, pair's complex or molecule with a partly filled d shell, where ωB97X-D3(BJ) finds that lower. Those states were tested for stability only in that functional, from which the others start. The d⁰ molecules of Cr, Ru and Os were tested too, unless a doubt says otherwise, but are taken as open shells only where all four functionals prefer that by 8 kJ/mol or more, since exact exchange favours it. Other singlet molecules are restricted and untested. r²SCAN has no exact exchange, and usually puts barriers too low. Spin–orbit coupling is left out, but for the levels of free O, OH and halogen atoms, which are from separate first-order PBE0 runs in our DFT code.", "thermal_terms": "Ideal gases at 1 bar, of rigid rotors with unscaled harmonic vibrations, each in one conformer. The entropy of modes under about 100 cm⁻¹ is damped by Grimme's formula. All the methods share these terms.", "rates": "Transition-state theory from the free reactants over each saddle, with Eckart's tunnelling. That is in series with their meeting, as hard spheres 5 Å across, and with the products' parting, by detailed balance with such a meeting (or for a single product, with its falling apart at kT/h). They're forward rates, in the limit of high pressure, with any complex in a steady state. An error of 10 kJ/mol changes one eightfold at 300 °C. The shared entropies' error can be tenfold too, and isn't in the spread."}, "known_errors": ["Against measurements on small molecules, ωB97M-V missed three of our five marks. Its reaction enthalpies are off by 7 kJ/mol on average (8%) in 27 cases with no transition metal, which passed, and by 20 (24%) in 14 with one, which missed. Its 16 rates of abstraction are off threefold on average, which passed. Its 12 other rates are off twentyfold, and their changes between like cases by 106%, which missed. The worst are its only two of transition metals: Ti(NMe2)4 with NH3 is ten million times too slow, for no known reason, and Fe(CO)4 with H2, which changes spin, 20,000 times too fast. Its 20 activation energies are off by 7 kJ/mol (42%), which missed. In that order CCSD(T), which lacks that Ti case, is off by 6%, 16%, elevenfold, eightfold and 21%. Four more cases have no calculated rate. Nearly all the rates are of silanes and germanes, and none is of Mo, W, Ru, Rh or Ir, nor of an exchange between centres, a silylation, an addition to an oxo or a transfer of O.", "In 47 random cases with a rate, most of them small, a separate search from other random starts gave one over ten times higher in 1 (2%), by 300,000 times, and over ten times lower in 2.", "DFT refines only the potential's lowest saddle for a stage, unless that fails. "], "molecules": {"Ni(dmap)2": {"spin": "singlet", "other_spins_over_it_kJ_mol": {"triplet": {"ωB97M-V": 12.9, "PW6B95-D3(BJ)": 12.9, "PBE0-D3(BJ)": 5.3, "r²SCAN-D4": 21.1}}, "reacting_bonds": ["Ni–O 1.84 Å, order 0.71; summed over that group's 2 donor atoms, 1.19"], "charges_e": ["Ni +0.17"], "dipole_D": 0.41, "symmetry_number": 2}, "SiH4": {"spin": "singlet", "reacting_bonds": ["H–Si 1.48 Å, order 0.96"], "dipole_D": 0.0, "symmetry_number": 12}, "Ni(SiH3)(dmap)": {"spin": "triplet", "other_spins_over_it_kJ_mol": {"singlet, as one determinant that mixes spins (⟨S²⟩ is 0.63 in ωB97M-V), so the pure spin's gap can be twice this": {"ωB97M-V": 33.6, "PW6B95-D3(BJ)": 30.0, "PBE0-D3(BJ)": 35.4, "r²SCAN-D4": 32.9}}, "reacting_bonds": ["Ni–Si 2.36 Å, order 0.93"], "charges_e": ["Ni +0.25"], "dipole_D": 5.33, "symmetry_number": 1}, "Hdmap": {"spin": "singlet", "reacting_bonds": ["H–O 0.97 Å, order 0.96"], "dipole_D": 2.67, "symmetry_number": 1}}, "reaction_enthalpy_at_298_K_kJ_mol": {"ωB97M-V": 144.0, "PW6B95-D3(BJ)": 138.5, "PBE0-D3(BJ)": 119.8, "r²SCAN-D4": 149.6, "range": "29.8 kJ/mol, 22% of their mean size", "signs": "agree"}, "of_which_zero_point_kJ_mol": 2.6, "reaction_entropy_at_298_K_J_mol_K": 104.9, "ωB97M-V_reaction_free_energy_at_1_bar_kJ_mol": {"100 °C": 105.2, "200 °C": 95.1, "300 °C": 85.0, "400 °C": 75.0}, "paths": [{"whole_spin": "singlet", "tries": 144, "path": "The lowest found. A lower one may exist.", "stages": [{"repeated": "So it was repeated in ωB97X-V, which gave any structure and vibrations here. ", "saddle_between": "the reactants' complex and the products' complex, by descents in DFT", "imaginary_mode_cm-1": "152i", "enthalpy_over_the_free_reactants_at_298_K_kJ_mol": {"ωB97M-V": 111.4, "PW6B95-D3(BJ)": 103.8, "PBE0-D3(BJ)": 90.1, "r²SCAN-D4": 109.3, "range": "21.3 kJ/mol, 21% of their mean size", "signs": "agree"}, "of_which_zero_point_kJ_mol": 0.2, "entropy_at_298_K_J_mol_K": -134.9, "parting": ["Ni–N 2.01 Å, order 0.45; summed over that group's 2 donor atoms, 0.85", "H–Si 2.15 Å, order 0.40"], "forming": ["Ni–Si 3.03 Å, order 0.25", "H–O 1.06 Å, order 0.65"], "charge_on_the_first_reactants_atoms_e": 0.36, "spin_on_them": 0.02, "structure_Å": "Ni 0.00 0.00 0.00; C -0.49 -0.57 -3.88; H 0.01 -0.20 -4.80; H -1.39 0.05 -3.70; H -0.82 -1.61 -4.06; C 0.43 -0.52 -2.67; H 1.32 -1.15 -2.89; O -0.22 -1.00 -1.53; C 0.91 0.91 -2.40; H 0.05 1.60 -2.48; H 1.69 1.24 -3.11; N 1.40 1.01 -1.01; C 2.65 0.25 -0.82; H 2.96 0.33 0.24; H 2.50 -0.81 -1.07; H 3.46 0.66 -1.45; C 1.62 2.41 -0.63; H 0.69 2.98 -0.77; H 1.91 2.47 0.43; H 2.42 2.86 -1.26; C -0.29 0.77 4.13; H -1.05 1.55 3.98; H 0.65 1.25 4.43; H -0.62 0.11 4.95; C -0.08 -0.03 2.85; H 0.70 -0.79 3.02; O 0.41 0.82 1.80; C -1.37 -0.70 2.38; H -2.17 0.05 2.33; H -1.69 -1.50 3.08; N -1.20 -1.26 1.01; C -0.52 -2.57 1.04; H 0.45 -2.48 1.56; H -1.14 -3.31 1.57; H -0.34 -2.89 0.01; C -2.51 -1.40 0.34; H -3.15 -2.11 0.89; H -3.00 -0.41 0.30; H -2.33 -1.75 -0.69; Si -1.90 2.34 0.27; H -2.09 2.08 -1.21; H -1.80 3.85 0.26; H -0.35 1.48 1.49; H -3.31 2.12 0.77"}]}, {"whole_spin": "triplet", "tries": 144, "path": "The lowest found. A lower one may exist.", "stages": [{"saddle_between": "the reactants' complex and the products' complex, by descents on the potential, whose saddle is like this one", "imaginary_mode_cm-1": "1233i", "enthalpy_over_the_free_reactants_at_298_K_kJ_mol": {"ωB97M-V": 89.0, "PW6B95-D3(BJ)": 83.6, "PBE0-D3(BJ)": 66.1, "r²SCAN-D4": 76.3, "range": "22.9 kJ/mol, 29% of their mean size", "signs": "agree"}, "of_which_zero_point_kJ_mol": -4.6, "entropy_at_298_K_J_mol_K": -121.2, "parting": ["Ni–O 2.06 Å, order 0.42; summed over that group's 2 donor atoms, 0.75", "H–Si 1.76 Å, order 0.50"], "forming": ["Ni–Si 2.60 Å, order 0.44", "H–O 1.36 Å, order 0.28"], "other_bonds_between_the_two": ["Ni–H 1.78 Å, order 0.19"], "charge_on_the_first_reactants_atoms_e": 0.09, "spin_on_them": 1.91, "structure_Å": "Ni 0.00 0.00 0.00; C 0.30 -0.66 -4.16; H 1.10 -0.44 -4.88; H -0.51 0.07 -4.30; H -0.11 -1.66 -4.38; C 0.81 -0.62 -2.72; H 1.62 -1.37 -2.62; O -0.22 -0.94 -1.81; C 1.39 0.77 -2.40; H 0.66 1.54 -2.70; H 2.32 0.95 -2.98; N 1.64 0.92 -0.96; C 2.82 0.16 -0.53; H 2.92 0.25 0.56; H 2.69 -0.91 -0.78; H 3.73 0.53 -1.03; C 1.79 2.33 -0.57; H 0.90 2.89 -0.88; H 1.87 2.37 0.53; H 2.68 2.78 -1.03; C 0.02 0.64 3.97; H -0.55 1.54 3.70; H 1.03 0.95 4.28; H -0.47 0.15 4.84; C 0.12 -0.31 2.77; H 0.71 -1.19 3.09; O 0.74 0.32 1.69; C -1.29 -0.79 2.37; H -1.96 0.08 2.33; H -1.69 -1.52 3.09; N -1.26 -1.36 1.01; C -0.51 -2.63 0.95; H 0.51 -2.48 1.32; H -1.01 -3.41 1.57; H -0.46 -2.96 -0.09; C -2.60 -1.55 0.47; H -3.16 -2.32 1.03; H -3.16 -0.61 0.52; H -2.53 -1.85 -0.59; Si -1.88 1.53 -0.92; H -2.09 1.96 0.49; H -1.43 2.74 -1.67; H -3.24 1.20 -1.44; H -0.97 0.14 -1.49"}]}], "rates": {"whole_spin": "triplet", "°C": [100, 200, 300, 400], "log10_rate_constant_cm3_per_molecule_and_s": {"ωB97M-V": [-25.3, -22.5, -20.6, -19.2], "PW6B95-D3(BJ)": [-24.5, -21.9, -20.1, -18.8], "PBE0-D3(BJ)": [-22.1, -19.9, -18.5, -17.5], "r²SCAN-D4": [-25.1, -21.2, -19.4, -18.3], "range": [3.2, 2.6, 2.1, 1.7]}, "ωB97M-V_log10_chance_per_collision": [-15.9, -13.1, -11.3, -10.0], "ωB97M-V_limited_at_300_°C_by": "a saddle", "ωB97M-V_tunnelling_factor_at_the_highest_saddle": [1.0, 1.0, 1.0, 1.0]}, "doubts": ["Some of these results are doubtful; see the notes after them."], "notes_on_the_results": {"doubts": ["The singlet saddle mixes spins (⟨S²⟩ is 0.54 in ωB97M-V, for 0), so one determinant describes it poorly, and nothing was projected out.", "The rate is the triplet path's, which the reactants in their lowest spins can reach only by a change of spin. That crossing wasn't calculated, and can make it far slower.", "The singlet path, which the reactants enter with no crossing, gives a log10 rate constant of -23.4 at 300 °C in ωB97M-V, which is what would remain if they never crossed on the way in."]}, "run_times": ["search over shapes, conformers and spins, with the learned potential OrbMol-v2 (39 atoms): 266 s on 16 vCPUs (AMD EPYC).", "ωB97X-D3(BJ) relaxations and vibrations, and single points in four functionals, in PySCF (39 atoms): 8,293 s on 32 vCPUs (AMD EPYC).", "search over shapes, conformers and spins, with the learned potential OrbMol-v2, 3 runs (5 to 24 atoms): 13 to 138 s each on 4 vCPUs (AMD EPYC, Intel Xeon).", "ωB97X-D3(BJ) relaxations and vibrations, and single points in four functionals, in PySCF (5 atoms): 24 s on 4 vCPUs (AMD EPYC).", "ωB97X-D3(BJ) relaxations and vibrations, and single points in four functionals, in PySCF, 2 runs (20 to 24 atoms): 757 to 12,490 s each on 8 vCPUs (AMD EPYC).", "search for a reaction's path, with the learned potential OrbMol-v2, 2 runs (44 atoms): 1,382 to 2,567 s each on 16 vCPUs (AMD EPYC, Intel Xeon).", "ωB97X-D3(BJ) saddle search and vibrations, and single points in four functionals, in PySCF, 2 runs (44 atoms): 15,293 to 46,885 s each on 32 vCPUs (AMD EPYC).", "a repeat in ωB97X-V in PySCF, with no result as it passed its time limit: 60,004 s on 32 vCPUs (AMD EPYC).", "ωB97X-V saddle search and vibrations, and single points in four functionals, in PySCF (44 atoms): 55,960 s on 60 vCPUs (AMD EPYC).", "ωB97X-D3(BJ) relaxation of a complex, its vibrations, and single points in four functionals, in PySCF (44 atoms): 10,275 s on 32 vCPUs (AMD EPYC).", "ωB97X-V relaxation of a complex, its vibrations, and single points in four functionals, in PySCF (44 atoms): 18,140 s on 32 vCPUs (Intel Xeon).", "search for a reaction's path, with the learned potential OrbMol-v2, 2 runs (44 atoms): 862 to 2,688 s each on 32 vCPUs (AMD EPYC, Intel Xeon)."]}